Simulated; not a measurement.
{"material": "F-43m GaN(110) on I4/mmm Ca₄Sb₂O(001)", "family": "junctions of semiconductors and insulators", "design": {"substrate": "Ca4Sb2O", "film": "GaN F-43m", "fit": 1}, "method": "One abrupt interface between two stoichiometric slabs in vacuum, at 0 K, with the film strained to the substrate. Indices are on the axes of each space group's standard setting. Each crystal was relaxed beforehand in r²SCAN+rVV10 in VASP. The learned potential PET-MAD ranked its faces and endings, and with D3 chose the arrangement, and but for magnetic metals and some other magnets set the film's thinning and inner displacements and each slab's far face, which DFT holds as they are. r²SCAN+rVV10 in our DFT code (PAW, 480 eV, dipole correction) relaxed up to 6 Å on each side of the interface, and the same atoms of each slab alone, for up to three pairs of endings. The values are those of the pair with the highest work of separation less the cost of its two cuts, which is the potential's less what the bare slabs gain in DFT. Band edges are those of the unstrained bulk crystals in HSE06, plus any spin–orbit shift from r²SCAN in VASP, lined up by the atoms' potentials in each slab's middle, and followed to the interface along any field there.", "check_against_measurements": {"summary": "The valence offsets were compared with published measurements on 103 pairs, whatever face was measured, and the conduction offsets on 40, many of them derived from measured gaps. They were 0.91 and 0.93 eV off (root mean square). Half of the valence offsets were within 0.38 eV, but 19 missed by over 1 eV, and the worst by 3.9 eV. Sorted afterwards, those with a face that is said to be made neutral by a partly filled plane, or with a warning of a field, did no better than predicting no change, and those with a gap of over 6 eV were about 1.2 eV off. The work and the dipole are unchecked. About a fifth of the library was added after this comparison: most of its magnets, ordered alloys and semimetals, every crystal of over 24 atoms, and those with Pr, Nd or a noble gas.", "properties": {"valence offset": {"bar": "missed, with a mean error in a change of 0.92 eV, against a bar of 0.35 and 1.76 for predicting no change", "least_change_taken_as_resolved": "0.95 eV"}, "conduction offset": {"bar": "missed, with a mean error in a change of 0.70 eV, against a bar of 0.35 and 1.42 for predicting no change", "least_change_taken_as_resolved": "0.95 eV"}}}, "known_limit": "Our DFT code often warns that a k-mesh, which is shifted off Γ, lacks the crystal's symmetry. For 107 bulk crystals with that warning, the HSE06 gaps were within 0.1 eV of VASP's. Its effect on the slabs is untested.", "warnings": ["Nothing tests how far the two crystals would react in time, or whether this interface could be grown. Other faces, endings or oxygen contents can give very different values."], "substrate": {"formula": "Ca4Sb2O", "space_group": "I4/mmm", "lattice_lengths_A": [4.679, 4.679, 16.253], "face": "(001)", "cells_in_the_ending": 1, "outer_planes_before_relaxing": "Ca, Sb at 0.4 Å, Ca₂O at 2.7 Å", "on_the_relaxed_bare_face": "each element's outermost atom lies at a depth of 0.0 Å for Ca, 0.2 Å for Sb and 2.5 Å for O", "hse06_gap_eV": 1.36, "r2scan_rvv10_gap_without_spin_orbit_coupling_eV": 1.24, "spin_orbit_coupling_included": true, "bare_ionisation_energy_eV": 4.03, "bare_electron_affinity_eV": 2.66}, "film": {"formula": "GaN", "space_group": "F-43m", "lattice_lengths_A": [4.497, 4.497, 4.497], "face": "(110)", "cells_in_the_ending": 1, "outer_planes_before_relaxing": "GaN, GaN at 1.6 Å", "on_the_relaxed_bare_face": "each element's outermost atom lies at a depth of 0.0 Å for N and 0.2 Å for Ga", "note": "The lattice lengths are the unstrained crystal's, and the bare levels the strained film's.", "hse06_gap_eV": 3.0, "r2scan_rvv10_gap_without_spin_orbit_coupling_eV": 2.14, "spin_orbit_coupling_included": true, "bare_ionisation_energy_eV": 6.73, "bare_electron_affinity_eV": 3.72}, "fit": "3 cells of GaN(110) on 2 of Ca₄Sb₂O(001), with [001] along [010], in 43.8 Å² and 114 atoms; the film is strained by +4.1% and −1.9% in the plane and −1.1% along its normal", "values": {"valence_offset_eV": -1.81, "conduction_offset_eV": -0.17, "work_of_separation_J_per_m2": 1.68, "shortest_distance_across_A": 2.3, "interface_dipole_eV": 0.89, "alignment": "staggered (type II), with the lower conduction edge in GaN and the higher valence edge in Ca₄Sb₂O"}, "standard_errors": {}, "definitions": {"valence_offset_eV": "The film's valence edge less the substrate's.", "conduction_offset_eV": "The film's conduction edge less the substrate's.", "work_of_separation_J_per_m2": "The energy to part the interface into two relaxed slabs, with the film still strained.", "shortest_distance_across_A": "The shortest distance between an atom of the substrate and one of the film.", "interface_dipole_eV": "How far joining raises the film's levels against the substrate's, from where a common vacuum level puts them."}, "search": ["the learned potential PET-MAD, with D3's dispersion, relaxed 32 placings, and has a work of separation of 1.76 J/m² for this one", "Ca₄Sb₂O ends, before relaxing and in one cell of its face, in Ca, Sb at 0.4 Å, Ca₂O at 2.7 Å", "GaN ends, before relaxing and in one cell of its face, in GaN, GaN at 1.6 Å"], "other_endings": [], "bonding": "shortest distance across 2.30 Å (N–Ca, the film's atom first); contacts within 1.17 times their covalent radii and 0.7 Å of both atoms' shortest: N–Ca 6.9 per nm² at 2.30–2.47 Å, Ga–Sb 4.6 per nm² at 2.76 Å, Ga–Ca 2.3 per nm² at 2.84 Å", "structure": {"cell_A": [[4.679, 0.0, 0.0], [0.0, 9.358, 0.0], [0.0, 0.0, 56.0]], "symbols": "Ca Sb Ca Ca O Sb Ca Ca Sb Ca Ca O Sb Ca Ca Sb Ca Ca O Sb Ca Ca Sb Ca Ca O Sb Ca Ca Sb Ca Ca O Sb Ca Ca Sb Ca Ca O Sb Ca Ga N Ga N Ga N Ga N Ga N Ga N Ga N Ga N Ga N Ga N Ga N Ga N Ga N Ga N Ga N Ga N Ga N Ga N Ga N Ga N Ga N Ga N Ga N Ga N Ga N Ga N Ga N Ga N Ga N Ga N Ga N Ga N Ga N Ga N Ga N Ga N", "substrate_atoms": 42, "positions_from_the_learned_potential_A": [[0.0, 9.36, 7.59], [2.34, 2.34, 7.82], [2.34, 4.68, 10.11], [0.0, 2.34, 10.11], [4.68, 4.68, 10.06], [2.34, 2.34, 12.38], [4.68, 4.68, 12.8], [2.34, 2.34, 15.56], [4.68, 4.68, 15.98], [4.68, 2.34, 18.24], [2.34, 4.68, 18.24], [2.34, 2.34, 18.24], [4.68, 4.68, 20.51], [2.34, 2.34, 20.93], [0.0, 0.0, 23.68], [2.34, 2.34, 24.1], [2.35, 9.36, 26.37], [4.67, 2.32, 26.32], [0.01, 9.36, 26.17], [2.3, 2.38, 28.57], [0.06, 4.68, 28.91], [0.0, 4.68, 7.59], [2.34, 7.02, 7.82], [2.34, 9.35, 10.11], [0.0, 7.02, 10.11], [4.68, 9.36, 10.06], [2.34, 7.02, 12.38], [4.68, 9.36, 12.8], [2.34, 7.02, 15.56], [4.68, 9.36, 15.98], [4.68, 7.02, 18.24], [2.34, 9.36, 18.24], [2.34, 7.02, 18.24], [4.68, 9.36, 20.51], [2.34, 7.02, 20.93], [0.0, 4.68, 23.68], [2.34, 7.02, 24.1], [2.34, 4.68, 26.28], [4.67, 7.03, 26.32], [4.67, 4.68, 26.24], [2.3, 6.98, 28.56], [0.13, 9.35, 29.36], [0.86, 1.56, 48.18], [1.8, 3.12, 48.41], [3.0, 0.0, 46.9], [4.14, 1.56, 46.85], [0.65, 1.56, 45.25], [1.82, 0.0, 45.28], [2.98, 0.0, 43.71], [4.15, 1.56, 43.71], [0.64, 1.56, 42.14], [1.81, 0.0, 42.14], [2.98, 3.12, 40.57], [4.15, 1.56, 40.57], [0.64, 1.56, 39.0], [1.81, 3.12, 39.0], [2.98, 0.0, 37.43], [4.15, 1.56, 37.43], [0.64, 1.58, 35.88], [1.79, 0.0, 35.9], [3.0, 0.0, 34.42], [4.15, 1.57, 34.31], [0.65, 1.6, 32.74], [1.75, 0.0, 32.85], [3.14, 0.0, 31.64], [4.17, 1.48, 31.21], [0.86, 4.68, 48.18], [1.8, 6.24, 48.41], [3.0, 3.12, 46.9], [4.14, 4.68, 46.85], [0.65, 4.68, 45.25], [1.82, 3.12, 45.28], [2.98, 3.12, 43.71], [4.15, 4.68, 43.71], [0.64, 4.68, 42.14], [1.81, 3.12, 42.14], [2.98, 6.24, 40.57], [4.15, 4.68, 40.57], [0.64, 4.68, 39.0], [1.81, 6.24, 39.0], [2.98, 3.12, 37.43], [4.15, 4.68, 37.43], [0.63, 4.68, 35.84], [1.82, 3.13, 35.84], [2.98, 3.14, 34.27], [4.18, 4.68, 34.25], [0.64, 4.68, 32.62], [1.83, 3.12, 32.66], [3.07, 3.06, 31.13], [4.11, 4.68, 31.12], [0.86, 7.8, 48.18], [1.8, 9.36, 48.41], [3.0, 6.24, 46.9], [4.14, 7.8, 46.85], [0.65, 7.8, 45.25], [1.82, 6.24, 45.28], [2.98, 6.24, 43.71], [4.15, 7.8, 43.71], [0.64, 7.8, 42.14], [1.81, 6.24, 42.14], [2.98, 0.0, 40.57], [4.15, 7.8, 40.57], [0.64, 7.8, 39.0], [1.81, 0.0, 39.0], [2.98, 6.24, 37.43], [4.15, 7.8, 37.43], [0.64, 7.78, 35.88], [1.82, 6.23, 35.84], [2.98, 6.22, 34.27], [4.15, 7.79, 34.31], [0.65, 7.76, 32.74], [1.83, 6.24, 32.66], [3.07, 6.3, 31.13], [4.17, 7.88, 31.21]], "relaxed_positions_A": [[0.0, 9.36, 7.59], [2.34, 2.34, 7.82], [2.34, 4.68, 10.11], [0.0, 2.34, 10.11], [4.68, 4.68, 10.06], [2.34, 2.34, 12.38], [4.68, 4.68, 12.8], [2.34, 2.34, 15.56], [4.68, 4.68, 15.98], [4.68, 2.34, 18.24], [2.34, 4.68, 18.24], [2.34, 2.34, 18.24], [4.68, 4.68, 20.51], [2.34, 2.34, 20.93], [0.0, 0.0, 23.68], [2.34, 2.34, 24.1], [2.35, 9.36, 26.37], [4.67, 2.32, 26.31], [0.01, 9.36, 26.19], [2.3, 2.39, 28.57], [0.04, 4.68, 28.91], [0.0, 4.68, 7.59], [2.34, 7.02, 7.82], [2.34, 9.35, 10.11], [0.0, 7.02, 10.11], [4.68, 9.36, 10.06], [2.34, 7.02, 12.38], [4.68, 9.36, 12.8], [2.34, 7.02, 15.56], [4.68, 9.36, 15.98], [4.68, 7.02, 18.24], [2.34, 9.36, 18.24], [2.34, 7.02, 18.24], [4.68, 9.36, 20.51], [2.34, 7.02, 20.93], [0.0, 4.68, 23.68], [2.34, 7.02, 24.1], [2.33, 4.68, 26.27], [4.67, 7.03, 26.31], [4.67, 4.68, 26.23], [2.3, 6.97, 28.57], [0.11, 9.36, 29.35], [0.87, 1.56, 48.2], [1.8, 3.12, 48.44], [3.0, 0.0, 46.92], [4.15, 1.56, 46.88], [0.66, 1.56, 45.28], [1.83, 0.0, 45.31], [2.99, 0.0, 43.73], [4.16, 1.56, 43.73], [0.65, 1.56, 42.16], [1.82, 0.0, 42.16], [2.99, 3.12, 40.59], [4.16, 1.56, 40.59], [0.65, 1.56, 39.02], [1.82, 3.12, 39.02], [2.99, 0.0, 37.45], [4.16, 1.56, 37.45], [0.65, 1.58, 35.89], [1.8, 0.0, 35.92], [3.0, 0.0, 34.43], [4.15, 1.57, 34.34], [0.65, 1.59, 32.76], [1.76, 0.0, 32.88], [3.14, 0.0, 31.66], [4.18, 1.48, 31.23], [0.87, 4.68, 48.2], [1.8, 6.24, 48.44], [3.0, 3.12, 46.92], [4.15, 4.68, 46.88], [0.66, 4.68, 45.28], [1.83, 3.12, 45.31], [2.99, 3.12, 43.73], [4.16, 4.68, 43.73], [0.65, 4.68, 42.16], [1.82, 3.12, 42.16], [2.99, 6.24, 40.59], [4.16, 4.68, 40.59], [0.65, 4.68, 39.02], [1.82, 6.24, 39.02], [2.99, 3.12, 37.45], [4.16, 4.68, 37.45], [0.64, 4.68, 35.86], [1.83, 3.13, 35.86], [2.99, 3.14, 34.28], [4.18, 4.68, 34.27], [0.64, 4.68, 32.63], [1.83, 3.12, 32.68], [3.08, 3.05, 31.14], [4.11, 4.68, 31.13], [0.87, 7.8, 48.2], [1.8, 9.36, 48.44], [3.0, 6.24, 46.92], [4.15, 7.8, 46.88], [0.66, 7.8, 45.28], [1.83, 6.24, 45.31], [2.99, 6.24, 43.73], [4.16, 7.8, 43.73], [0.65, 7.8, 42.16], [1.82, 6.24, 42.16], [2.99, 0.0, 40.59], [4.16, 7.8, 40.59], [0.65, 7.8, 39.02], [1.82, 0.0, 39.02], [2.99, 6.24, 37.45], [4.16, 7.8, 37.45], [0.65, 7.78, 35.89], [1.83, 6.23, 35.86], [2.99, 6.22, 34.28], [4.15, 7.79, 34.34], [0.65, 7.77, 32.76], [1.83, 6.24, 32.68], [3.08, 6.31, 31.14], [4.18, 7.88, 31.23]], "largest_force_eV_per_A": 0.042}, "run_times": ["structure search with the learned potential PET-MAD and D3 (114 atoms): 163 s on 16 vCPUs (AMD EPYC).", "r²SCAN+rVV10 potentials and edges of a bulk crystal in our DFT code, 2 runs (2 to 7 atoms): 6 to 9 s each on 16 vCPUs (AMD EPYC).", "HSE06 band edges of a bulk crystal in our DFT code, 2 runs (2 to 7 atoms): 4 to 9 s each on 16 vCPUs (AMD EPYC).", "r²SCAN+rVV10 relaxation of a slab in our DFT code, 3 runs (42 to 114 atoms): 27 to 309 s each on 16 vCPUs (AMD EPYC, Intel Xeon).", "r²SCAN+rVV10 single point of a slab in our DFT code, 3 runs (42 to 114 atoms): 13 to 178 s each on 16 vCPUs (AMD EPYC, Intel Xeon)."]}